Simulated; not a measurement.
{"title": "Ar dissolved in θ-TaN, between its sites and at its vacancies", "series": ["Ar in conducting nitrides, at vacancies", "Ar in conducting nitrides, between the sites", "Light impurities in θ-TaN, at N vacancies", "Light impurities in θ-TaN, at Ta vacancies", "Light impurities in θ-TaN, between the sites"], "method": "Plane-wave PAW DFT in VASP 6.6.1, in a neutral periodic cell of the ideal crystal, of fixed size, with no spin–orbit coupling. The supercells have no spin, though PBEsol tested the guest's main structures for a moment. The learned potentials PET-OMat-S 1.0 and PET-MAD-S 1.6 proposed structures and shaped the optimiser's steps, and give none of the values. r²SCAN relaxed them with quicker settings: a coarse 2×2×2 k-mesh, a smearing of 0.2 eV, a cutoff of 400 eV, and softer PAW datasets, some with fewer semicore shells. Those also gave the guest's force constants, by central differences with the host held still. Its final energies are single points at 500 eV, with the recommended or harder datasets, on a 5×5×5 mesh in the coarse mesh's density (Harris's energy), extrapolated from a smearing of 0.1 eV to none. For those each structure was given any symmetry that it had within 0.1 Å, and stretched to those datasets' lattice, which was relaxed at 800 eV. r²SCAN+rVV10, PBEsol and RPBE gave single points at those structures on the coarse mesh, stretched to each one's own lattice (for r²SCAN+rVV10 only to first order, by the pressure), and take r²SCAN's correction for the mesh and its force constants. Each relaxed its own gases and elements.", "search": "Each potential relaxed the guest from starts all over the crystal and within 2.8 Å of each vacancy, and shook the lowest forms. Forms with a neighbour of another element in the vacancy, and the guest at that neighbour's site, were also sought. r²SCAN screened the unlike low ones by single points, and relaxed the likeliest. A lower form can be missed, and the guest meets no other defect or guest. Twenty random cases were searched again, harder and from another seed but with the same potentials. They gave no lower interstitial, and one trap that was 0.04 eV lower. ", "definitions": "A solution energy is that of putting one guest atom in the crystal, in the lowest form found, and is positive where that costs energy. It's static unless it has the zero-point energies, of the guest and the gas alone. At a vacancy the guest may take the empty site or lie beside it, and the removed atom joins its own pure element (N₂ gas; body-centred cubic Ta), so those energies are lower in a crystal that is poor in that element, and the sites are not for one equilibrium. A binding energy is that gained when an interstitial guest meets a vacancy that is already there. A solubility is the guests per host atom in equilibrium with 1 bar of each named gas, for an ideal gas and guests that don't meet. Above about −2 it only says how far the guest's activity must fall for the solution to be dilute, and any compound that the guest forms with the host would cap it. Values at a temperature count the guest's own harmonic vibrations and its equivalent places, but not the host's vibrations, expansion, melting or changes of phase, which can be worth a decade or two. A relaxation volume is the defect's swelling of the crystal at a fixed shape: the rise in the cell's pressure times its volume, over the bulk modulus for an even scaling of the perfect crystal. A free crystal's can differ much where the crystal is anisotropic or its atoms shift under pressure, and a small one even in sign. The strain energy is roughly what the even swelling would release, and hasn't been taken off.", "known_errors": "We found no sound measurement for this sort of guest and host, so these values are unchecked. In tests, a still finer mesh moved solution and binding energies by up to 0.07 eV (6%) in eight cases, harder datasets at 600 eV by up to 0.04 eV (1%) in six, and a self-consistent density moved five solution energies by up to 0.03 eV (1%). Seventeen metals' vacancies were within 3% of a second program's. The fine mesh's own correction can be 0.6 eV (20 to 60%), so the other methods, which borrow it, aren't wholly independent. The cell's size wasn't tested. Relaxation volumes come from the coarse mesh, and were up to 12% off for five interstitials, and probably about 20% for copper's vacancy, though one doubtful test gave 50%.", "doubts": ["Some of these results are doubtful; see the notes after them."], "host": {"name": "θ-TaN", "structure": "WC type", "space_group": "P-6m2 (187)", "r²SCAN lattice constants, Å": [2.94, 2.94, 2.888], "r²SCAN bulk modulus, under a uniform stretch with no relaxation, GPa": 361, "supercell": "128 sites, about 12 Å or more from their images", "formation energy, eV per atom": {"r²SCAN": -1.31, "r²SCAN+rVV10": -1.39, "PBEsol": -1.33, "RPBE": -0.95}, "r²SCAN mean Bader charges, e": {"Ta": 1.62, "N": -1.62}}, "forms": {"as an interstitial": {"solution energy, eV": {"from Ar gas": {"static": {"r²SCAN": 17.08, "r²SCAN+rVV10": 16.99, "PBEsol": 16.47, "RPBE": 16.89}, "with zero-point energies": {"r²SCAN": 17.15, "r²SCAN+rVV10": 17.07, "PBEsol": 16.54, "RPBE": 16.96}}}, "agreement": "r²SCAN, r²SCAN+rVV10, PBEsol and RPBE put the static solution energy from Ar gas from 16.47 to 17.08 eV, a spread of 4% of r²SCAN's value.", "log₁₀ of the solubility in this form": {"under Ar": {"100 °C": {"r²SCAN": -238.1, "r²SCAN+rVV10": -236.9, "PBEsol": -229.9, "RPBE": -235.5}, "400 °C": {"r²SCAN": -135.1, "r²SCAN+rVV10": -134.4, "PBEsol": -130.5, "RPBE": -133.6}, "800 °C": {"r²SCAN": -87.3, "r²SCAN+rVV10": -86.9, "PBEsol": -84.4, "RPBE": -86.4}}}, "r²SCAN's lowest form": {"form": "The guest is on a site of N, 0.23 Å from its centre. An atom of N (2.2 Å from the guest) lies off the sites, or shares one.", "guest's nearest atoms' distances, Å": {"Ta": [2.22, 2.35, 2.36, 2.36, 2.62, 2.62], "N": [2.24, 2.78, 2.8, 2.8]}, "guest's Bader charge, e": -0.44, "guest's Bader volume, Å³": 12.0, "quanta of the guest's vibrations, meV": [39, 48, 58], "relaxation volume, Å³": 21.5, "strain energy of the fixed cell, eV": 0.38, "atoms around the guest (x y z from it, Å)": "Ta 0.00 -1.69 1.43; N 0.00 1.75 -1.40; Ta 0.00 -1.63 -1.69; Ta -1.57 1.10 1.38; Ta 1.57 1.10 1.38; Ta -1.70 1.05 -1.69; Ta 1.70 1.05 -1.69; N 0.00 0.17 2.78; N -1.46 -2.39 -0.14; N 1.46 -2.39 -0.14; N -2.95 0.19 -0.13; N 2.95 0.19 -0.13; N 0.00 0.07 -3.16; N 1.61 2.81 -0.03; N -1.61 2.81 -0.03"}}, "at the N vacancy": {"lone vacancy's formation energy, eV": {"r²SCAN": 5.13, "r²SCAN+rVV10": 5.33, "PBEsol": 5.05, "RPBE": 4.19}, "solution energy, with the making of the vacancy, eV": {"from Ar gas": {"static": {"r²SCAN": 14.46, "r²SCAN+rVV10": 14.43, "PBEsol": 13.72, "RPBE": 14.06}, "with zero-point energies": {"r²SCAN": 14.54, "r²SCAN+rVV10": 14.5, "PBEsol": 13.79, "RPBE": 14.13}}}, "binding energy, eV": {"static": {"r²SCAN": 7.74, "r²SCAN+rVV10": 7.89, "PBEsol": 7.8, "RPBE": 7.02}, "with zero-point energies": {"r²SCAN": 7.74, "r²SCAN+rVV10": 7.89, "PBEsol": 7.8, "RPBE": 7.02}}, "agreement": "r²SCAN, r²SCAN+rVV10, PBEsol and RPBE put the static binding energy from 7.02 to 7.89 eV, a spread of 11% of r²SCAN's value.", "log₁₀ of the vacancies per host atom that would trap half of the guests": {"100 °C": {"r²SCAN": -104.1, "r²SCAN+rVV10": -106.1, "PBEsol": -104.9, "RPBE": -94.3}, "400 °C": {"r²SCAN": -57.5, "r²SCAN+rVV10": -58.6, "PBEsol": -57.9, "RPBE": -52.1}, "800 °C": {"r²SCAN": -35.9, "r²SCAN+rVV10": -36.6, "PBEsol": -36.2, "RPBE": -32.5}}, "in r²SCAN": {"form": "The guest is on a site of N, 0.0 Å from its centre.", "guest's nearest atoms' distances, Å": {"Ta": [2.36, 2.36, 2.36, 2.36, 2.36, 2.36], "N": [2.91, 2.91, 2.94, 2.94, 2.94, 2.94, 2.94, 2.94]}, "guest's Bader charge, e": -0.58, "guest's Bader volume, Å³": 12.2, "quanta of the guest's vibrations, meV": [46, 46, 49], "relaxation volume, Å³": 9.7, "strain energy of the fixed cell, eV": 0.08, "atoms around the guest (x y z from it, Å)": "Ta 1.56 0.90 1.53; Ta 1.56 0.90 -1.53; Ta -1.56 0.90 1.53; Ta -1.56 0.90 -1.53; Ta 0.00 -1.80 1.53; Ta 0.00 -1.80 -1.53; N 0.00 0.00 -2.91; N 0.00 0.00 2.91; N 1.45 -2.56 0.00; N -1.49 2.54 0.00; N -1.45 -2.56 0.00; N -2.94 0.02 0.00; N 1.49 2.54 0.00; N 2.94 0.02 0.00"}}, "at the Ta vacancy": {"lone vacancy's formation energy, eV": {"r²SCAN": 3.66, "r²SCAN+rVV10": 3.87, "PBEsol": 3.71, "RPBE": 3.04}, "solution energy, with the making of the vacancy, eV": {"from Ar gas": {"static": {"r²SCAN": 10.55, "r²SCAN+rVV10": 10.49, "PBEsol": 10.07, "RPBE": 10.19}, "with zero-point energies": {"r²SCAN": 10.6, "r²SCAN+rVV10": 10.55, "PBEsol": 10.13, "RPBE": 10.25}}}, "binding energy, eV": {"static": {"r²SCAN": 10.19, "r²SCAN+rVV10": 10.37, "PBEsol": 10.1, "RPBE": 9.73}, "with zero-point energies": {"r²SCAN": 10.21, "r²SCAN+rVV10": 10.39, "PBEsol": 10.12, "RPBE": 9.75}}, "agreement": "r²SCAN, r²SCAN+rVV10, PBEsol and RPBE put the static binding energy from 9.73 to 10.37 eV, a spread of 6% of r²SCAN's value.", "log₁₀ of the vacancies per host atom that would trap half of the guests": {"100 °C": {"r²SCAN": -137.6, "r²SCAN+rVV10": -140.1, "PBEsol": -136.5, "RPBE": -131.4}, "400 °C": {"r²SCAN": -76.2, "r²SCAN+rVV10": -77.6, "PBEsol": -75.6, "RPBE": -72.8}, "800 °C": {"r²SCAN": -47.8, "r²SCAN+rVV10": -48.6, "PBEsol": -47.4, "RPBE": -45.6}}, "in r²SCAN": {"form": "The guest is on a site of Ta, 0.0 Å from its centre.", "guest's nearest atoms' distances, Å": {"N": [2.44, 2.44, 2.44, 2.44, 2.44, 2.44], "Ta": [2.85, 2.85, 2.95, 2.95, 2.95, 2.95, 2.95, 2.95]}, "guest's Bader charge, e": -0.14, "guest's Bader volume, Å³": 13.7, "quanta of the guest's vibrations, meV": [32, 32, 42], "relaxation volume, Å³": 5.9, "strain energy of the fixed cell, eV": 0.03, "atoms around the guest (x y z from it, Å)": "N -1.62 -0.94 -1.57; N -1.62 -0.94 1.57; N 1.62 -0.94 -1.57; N 1.62 -0.94 1.57; N 0.00 1.88 -1.57; N 0.00 1.88 1.57; Ta 0.00 0.00 -2.85; Ta 0.00 0.00 2.85; Ta 1.52 -2.54 0.00; Ta -1.44 2.58 0.00; Ta -1.52 -2.54 0.00; Ta -2.95 -0.05 0.00; Ta 1.44 2.58 0.00; Ta 2.95 -0.05 0.00"}}}, "notes_on_the_results": {"doubts": ["The fixed cell holds 0.38 eV of strain with the lowest interstitial, and in a larger one its energy would probably be lower by half of that or more.", "With the quicker settings r²SCAN also met a structure 1.99 eV under the lowest interstitial, in which the defect has come apart or disordered the host. It isn't counted."]}, "run_times": ["a perfect crystal, relaxed in r²SCAN in VASP, 3 runs (1 to 2 atoms): 60 to 240 s each on 32 vCPUs (AMD EPYC, Intel Xeon).", "a perfect crystal, relaxed in PBEsol in VASP, 2 runs (1 to 2 atoms): 65 to 66 s each on 32 vCPUs (AMD EPYC, Intel Xeon).", "a perfect crystal, relaxed in RPBE in VASP, 2 runs (1 to 2 atoms): 53 to 106 s each on 32 vCPUs (AMD EPYC).", "a perfect crystal, relaxed in r²SCAN+rVV10 in VASP, 2 runs (1 to 2 atoms): 73 to 127 s each on 32 vCPUs (AMD EPYC).", "a reference gas, relaxed in r²SCAN in VASP, with its vibrations, 2 runs (1 to 2 atoms): 55 to 351 s each on 16 vCPUs (AMD EPYC).", "a reference gas, relaxed in PBEsol in VASP, with its vibrations, 2 runs (1 to 2 atoms): 25 to 131 s each on 16 vCPUs (AMD EPYC, Intel Xeon).", "a reference gas, relaxed in RPBE in VASP, with its vibrations, 2 runs (1 to 2 atoms): 31 to 185 s each on 16 vCPUs (AMD EPYC).", "a reference gas, relaxed in r²SCAN+rVV10 in VASP, with its vibrations, 2 runs (1 to 2 atoms): 80 to 1,448 s each on 16 vCPUs (AMD EPYC, Intel Xeon).", "single points in r²SCAN and r²SCAN+rVV10 in VASP, with Bader charges by critic2, and r²SCAN's levels on the fine mesh, 8 runs (127 to 129 atoms): 1,807 to 9,022 s each on 32 vCPUs (AMD EPYC, Intel Xeon).", "a PBEsol single point in VASP, on the coarse mesh, 8 runs (127 to 129 atoms): 561 to 1,227 s each on 16 vCPUs (AMD EPYC, Intel Xeon).", "a RPBE single point in VASP, on the coarse mesh, 8 runs (127 to 129 atoms): 676 to 1,291 s each on 16 vCPUs (AMD EPYC, Intel Xeon).", "a search for forms and paths with the learned potential PET-OMat-S 1.0, which only proposes structures (129 atoms): 2,990 s on 8 vCPUs (AMD EPYC).", "a search for forms and paths with the learned potential PET-MAD-S 1.6, which only proposes structures (129 atoms): 1,021 s on 8 vCPUs (Intel Xeon).", "the choice of the next runs, with any further paths from the learned potential PET-OMat-S 1.0, 19 runs: 2 to 529 s each on 4 vCPUs (AMD EPYC, Intel Xeon).", "a r²SCAN single point in VASP, to screen a proposed structure, 77 runs (127 to 129 atoms): 485 to 1,742 s each on 16 vCPUs (AMD EPYC, Intel Xeon).", "a r²SCAN relaxation in VASP, with the guest's force constants, 7 runs (128 to 129 atoms): 1,850 to 4,711 s each on 32 vCPUs (AMD EPYC, Intel Xeon).", "a r²SCAN search for a saddle in VASP, with the guest's force constants and a descent to its ends, 5 runs (129 atoms): 2,575 to 11,112 s each on 32 vCPUs (AMD EPYC, Intel Xeon).", "a r²SCAN search for a saddle in VASP, from an elastic band, with the guest's force constants and a descent to its ends (129 atoms): 6,409 s on 32 vCPUs (AMD EPYC).", "PBEsol single points in VASP, with and without spin, 4 runs (128 to 129 atoms): 1,283 to 1,658 s each on 16 vCPUs (AMD EPYC, Intel Xeon).", "a search for single sites' forms with the learned potential PET-MAD-S 1.6, which only proposes structures, 2 runs (127 atoms): 613 to 728 s each on 4 vCPUs (AMD EPYC).", "a search for single sites' forms with the learned potential PET-OMat-S 1.0, which only proposes structures, 2 runs (127 atoms): 407 to 592 s each on 4 vCPUs (AMD EPYC).", "a r²SCAN relaxation in VASP, 2 runs (127 atoms): 755 to 1,007 s each on 32 vCPUs (AMD EPYC, Intel Xeon).", "a search for the guest's forms at a vacancy with the learned potential PET-OMat-S 1.0, which only proposes structures, 4 runs (128 atoms): 106 to 175 s each on 8 vCPUs (AMD EPYC).", "a search for the guest's forms at a vacancy with the learned potential PET-MAD-S 1.6, which only proposes structures, 2 runs (128 atoms): 188 to 241 s each on 8 vCPUs (AMD EPYC)."]}